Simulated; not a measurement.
{"formula": "ZnTe", "space_group": "P6_3mc", "property": "infrared spectrum", "method": {"name": "r²SCAN+rVV10, from the harmonic vibrations at Γ and the Born charges, with the response to a field in r²SCAN", "program": "dft", "known_error": "In our tests of r²SCAN on 200 measured infrared and Raman lines of 41 crystals, half of the frequencies were within 1.6% and nine in ten within 7%, soft ones worst, but no intensity was compared with a measurement."}, "notes": ["By symmetry, the optical modes are 8E2, seen in Raman spectra alone; 7A1 + 7E1, seen in both Raman and infrared spectra; and 8B1, seen in neither.", "Only a few kinds of bond are examined in naming a mode's motion, so it may also stretch others.", "The lines are at their harmonic, transverse frequencies. Stability away from Γ wasn't calculated. Intensities are areas, averaged over directions and for a mole of the formula as it's written. A relative one has the largest as 100, and is null where symmetry forbids the line. Brackets give the direction of the field that is absorbed. Only the main shares of the kinetic energy are given.", "The values leave out spin–orbit coupling.", "The remaining notes are on the crystal's structure and ground state.", "A crystal with this formula and space group has been made, but this one began from another, predicted structure, and needn't have the same arrangement of atoms.", "The gap in r²SCAN+rVV10 is typically 20 to 30% too narrow, by our tests.", "With spin–orbit coupling a gap in r²SCAN+rVV10 is usually too narrow, so it needn't be nearer the real one than the gap without."], "structure": {"cell": {"a": 4.297, "c": 28.127}, "sites": [["Zn", "2a", 0, 0, 0], ["Zn", "2b", "1/3", "2/3", 0.1248], ["Zn", "2b", "1/3", "2/3", 0.3752], ["Zn", "2b", "1/3", "2/3", 0.7499], ["Te", "2a", 0, 0, 0.0936], ["Te", "2b", "1/3", "2/3", 0.2184], ["Te", "2b", "1/3", "2/3", 0.4687], ["Te", "2b", "1/3", "2/3", 0.8438]], "relaxed_in": "r²SCAN+rVV10", "starting_structure": "a guess, made by putting other elements into another crystal's structure, and relaxing or resizing it with learned potentials"}, "values": {"infrared_active_lines": 14, "strongest_line_cm-1": 181, "its_intensity_km_per_mol": 171, "total_intensity_km_per_mol": 267, "highest_polar_longitudinal_frequency_cm-1": 208, "lines": [{"frequency_cm-1": 21, "symmetry": "E2", "relative_intensity": null, "raman_active": true, "kinetic_energy": "Te 65%, Zn 35%"}, {"frequency_cm-1": 22, "symmetry": "E2", "relative_intensity": null, "raman_active": true, "kinetic_energy": "Te 65%, Zn 35%"}, {"frequency_cm-1": 35, "symmetry": "E1 (⊥ c)", "relative_intensity": 0, "raman_active": true, "kinetic_energy": "Te 64%, Zn 36%"}, {"frequency_cm-1": 35, "symmetry": "E1 (⊥ c)", "relative_intensity": 0, "raman_active": true, "kinetic_energy": "Te 64%, Zn 36%"}, {"frequency_cm-1": 40, "symmetry": "E2", "relative_intensity": null, "raman_active": true, "kinetic_energy": "Te 62%, Zn 38%"}, {"frequency_cm-1": 41, "symmetry": "E2", "relative_intensity": null, "raman_active": true, "kinetic_energy": "Te 62%, Zn 38%"}, {"frequency_cm-1": 42, "symmetry": "E1 (⊥ c)", "relative_intensity": 0, "raman_active": true, "kinetic_energy": "Te 62%, Zn 38%"}, {"frequency_cm-1": 48, "symmetry": "B1", "relative_intensity": null, "raman_active": false, "kinetic_energy": "Te 66%, Zn 34%"}, {"frequency_cm-1": 49, "symmetry": "B1", "relative_intensity": null, "raman_active": false, "kinetic_energy": "Te 66%, Zn 34%"}, {"frequency_cm-1": 92, "symmetry": "A1 (∥ c)", "relative_intensity": 0, "raman_active": true, "kinetic_energy": "Te 68%, Zn 32%"}, {"frequency_cm-1": 92, "symmetry": "A1 (∥ c)", "relative_intensity": 0, "raman_active": true, "kinetic_energy": "Te 68%, Zn 32%"}, {"frequency_cm-1": 124, "symmetry": "B1", "relative_intensity": null, "raman_active": false, "kinetic_energy": "Te 72%, Zn 28%"}, {"frequency_cm-1": 125, "symmetry": "B1", "relative_intensity": null, "raman_active": false, "kinetic_energy": "Te 73%, Zn 27%"}, {"frequency_cm-1": 139, "symmetry": "A1 (∥ c)", "relative_intensity": 0, "raman_active": true, "kinetic_energy": "Te 80%, Zn 20%"}, {"frequency_cm-1": 177, "symmetry": "E1 (⊥ c)", "relative_intensity": 2, "raman_active": true, "kinetic_energy": "Zn 63%, Te 37%", "motion": "stretches Zn–Te"}, {"frequency_cm-1": 177, "symmetry": "E2", "relative_intensity": null, "raman_active": true, "kinetic_energy": "Zn 63%, Te 37%", "motion": "stretches Zn–Te"}, {"frequency_cm-1": 180, "symmetry": "E1 (⊥ c)", "relative_intensity": 0, "raman_active": true, "kinetic_energy": "Zn 63%, Te 37%", "motion": "stretches Zn–Te"}, {"frequency_cm-1": 180, "symmetry": "A1 (∥ c)", "relative_intensity": 21, "raman_active": true, "kinetic_energy": "Zn 75%, Te 25%", "motion": "stretches Zn–Te"}, {"frequency_cm-1": 180, "symmetry": "E2", "relative_intensity": null, "raman_active": true, "kinetic_energy": "Zn 62%, Te 38%", "motion": "stretches Zn–Te"}, {"frequency_cm-1": 180, "symmetry": "E1 (⊥ c)", "relative_intensity": 2, "raman_active": true, "kinetic_energy": "Zn 62%, Te 38%", "motion": "stretches Zn–Te"}, {"frequency_cm-1": 180, "symmetry": "E2", "relative_intensity": null, "raman_active": true, "kinetic_energy": "Zn 65%, Te 35%", "motion": "stretches Zn–Te"}, {"frequency_cm-1": 181, "symmetry": "E2", "relative_intensity": null, "raman_active": true, "kinetic_energy": "Zn 65%, Te 35%", "motion": "stretches Zn–Te"}, {"frequency_cm-1": 181, "symmetry": "E1 (⊥ c)", "relative_intensity": 100, "raman_active": true, "kinetic_energy": "Zn 66%, Te 34%", "motion": "stretches Zn–Te"}, {"frequency_cm-1": 182, "symmetry": "A1 (∥ c)", "relative_intensity": 32, "raman_active": true, "kinetic_energy": "Zn 71%, Te 29%", "motion": "stretches Zn–Te"}, {"frequency_cm-1": 187, "symmetry": "B1", "relative_intensity": null, "raman_active": false, "kinetic_energy": "Zn 72%, Te 28%", "motion": "stretches Zn–Te"}, {"frequency_cm-1": 188, "symmetry": "B1", "relative_intensity": null, "raman_active": false, "kinetic_energy": "Zn 73%, Te 27%", "motion": "stretches Zn–Te"}, {"frequency_cm-1": 198, "symmetry": "A1 (∥ c)", "relative_intensity": 0, "raman_active": true, "kinetic_energy": "Zn 68%, Te 32%", "motion": "stretches Zn–Te"}, {"frequency_cm-1": 199, "symmetry": "A1 (∥ c)", "relative_intensity": 0, "raman_active": true, "kinetic_energy": "Zn 68%, Te 32%", "motion": "stretches Zn–Te"}, {"frequency_cm-1": 205, "symmetry": "B1", "relative_intensity": null, "raman_active": false, "kinetic_energy": "Zn 66%, Te 34%", "motion": "stretches Zn–Te"}, {"frequency_cm-1": 206, "symmetry": "B1", "relative_intensity": null, "raman_active": false, "kinetic_energy": "Zn 67%, Te 33%", "motion": "stretches Zn–Te"}]}, "measured": ["Measured on ZnTe (ZnS structure, F-43m): zone-centre LO phonon 206 cm⁻¹ (infrared reflectivity oscillator fit).", "Measured on ZnTe (zincblende, F-43m): zone-centre LO phonon 208 cm⁻¹."], "ground_state": {"method": "r²SCAN+rVV10", "program": "dft", "energy_above_hull_meV_per_atom": 0, "magnetic_order": "none"}, "notes_on_the_results": {"notes": ["The Born charges, as means over directions and each element's atoms, are 1.99 for Zn and −1.99 for Te."]}, "run_times": {"this_property": ["r²SCAN+rVV10 finite-difference Γ-point phonons with their ground state (16 atoms, 49 k-points): 76 s on 16 vCPUs (AMD EPYC).", "r²SCAN DFPT permittivity and Born charges with their ground state (16 atoms, 49 k-points, 200-point k-mesh for the density and further k-points of its own for the field's response): 2.0 min on 16 vCPUs (AMD EPYC).", "Together these used 52 vCPU-minutes."]}}